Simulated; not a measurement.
{"series": "Local modes of Al_Hf–H_i in monoclinic HfO₂, by charge", "what_changes": "the charge", "about": "These values are gathered from the members' own records, and the series may have further members that aren't given here. A pair of members is compared in the methods that have both. The methods disagree on it if two put it in opposite orders, each by more than any stated margin, and it's otherwise too close to tell if one is within that margin. Signs are counted likewise. A percentage is null where the mean size is within the margin. Agreement between methods doesn't show that they're right.", "quantities": [{"quantity": "the harmonic wavenumber of the highest local vibrational mode of the defect's light atoms and their neighbours, in cm⁻¹", "methods_and_checks": ["Plane-wave PAW DFT in VASP, by finite displacements, in cells of 64 to 224 sites. Each method relaxes the defect itself, on one fixed lattice. A mode counts as local only outside the host's phonon bands, so a defect with none may still vibrate faster than one whose mode lies in a gap between them. Another method's value is for the mode that is highest in r²SCAN, though it may not be that method's own highest. It's r²SCAN's value times their ratio, which may be from a smaller cell or fewer k-points. A small v is a vacancy. For modes of H, r²SCAN passed a check against 43 measured lines, mostly stretches, in Si, Ge, III–V and II–VI compounds and oxides. Taking the anharmonic fundamental where one is given, it was 3.3% off on average and 12% at worst, and its changes between defects in one host were 15% off, with the right sign in all 61 that were over 3%. Ten of those stretches have only a harmonic value, which was 5% too high on average. With the same anharmonic shifts, HSE06 was about 4% off (mostly too high), PBEsol 6% (mostly too low) and RPBE 3%."], "members": [{"member": "-2", "note": "In r²SCAN it lies 72% above the host's phonon bands. The light atom with the largest share is H (97%), which is nearest to Hf at 2.06 Å and Hf at 2.10 Å.", "r²SCAN": 1408.0, "HSE06": 1406.0, "PBEsol": 1349.0, "RPBE": 1389.0}, {"member": "0", "note": "In r²SCAN it lies 341% above the host's phonon bands. The light atom with the largest share is H (94%), which is nearest to O at 0.97 Å and Hf at 2.55 Å.", "r²SCAN": 3622.0, "HSE06": 3705.0, "PBEsol": 3406.0, "RPBE": 3491.0}], "agreement": {"margin": 10.0, "all methods": {"on_each_member's_sign": {"agree": 2, "disagree": 0}, "on_each_pair's_order": {"agree": 1, "disagree": 0}}, "HSE06 against r²SCAN": {"on_each_member's_sign": {"agree": 2, "disagree": 0}, "on_each_pair's_order": {"agree": 1, "disagree": 0}, "mean_difference": 40.5, "mean_absolute_difference_as_percent_of_the_mean_size": 1.7, "mean_absolute_difference_in_changes_between_members_as_percent_of_their_mean_size": 3.8}, "PBEsol against r²SCAN": {"on_each_member's_sign": {"agree": 2, "disagree": 0}, "on_each_pair's_order": {"agree": 1, "disagree": 0}, "mean_difference": -138.0, "mean_absolute_difference_as_percent_of_the_mean_size": 5.5, "mean_absolute_difference_in_changes_between_members_as_percent_of_their_mean_size": 7.1}, "RPBE against r²SCAN": {"on_each_member's_sign": {"agree": 2, "disagree": 0}, "on_each_pair's_order": {"agree": 1, "disagree": 0}, "mean_difference": -75.0, "mean_absolute_difference_as_percent_of_the_mean_size": 3.0, "mean_absolute_difference_in_changes_between_members_as_percent_of_their_mean_size": 5.1}}}]}